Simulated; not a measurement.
{"series": "Solutes at the B step (close-packed, with a triangular microfacet) on Rh(111)", "what_changes": "the guest", "about": "These values are gathered from the members' own records, and the series may have further members that aren't given here. A pair of members is compared in the methods that have both. The methods disagree on it if two put it in opposite orders, each by more than any stated margin, and it's otherwise too close to tell if one is within that margin. Signs are counted likewise. A percentage is null where the mean size is within the margin. Agreement between methods doesn't show that they're right.", "quantities": [{"quantity": "the binding to the step, in eV", "methods_and_checks": ["Single points in VASP on PBEsol's structures, each stretched to the method's own bulk lattice, at 0 K and with no reconstruction. The method missed our check of whether guests gather at steps: r²SCAN+rVV10 matched 27 of 29 observations on our usual k-mesh, but so does always guessing steps. The cell's size is the largest numerical error that we found. In PBEsol tests of guests on Cu, Mo and Ru, terraces about 1.5 times as wide moved the binding by 0.01 to 0.12 eV, which is 5 to 40% of those over 0.1 eV."], "members": [{"member": "Ag", "note": "This metal is nearly magnetic, and spin wasn't tried, so r²SCAN+rVV10's values may not be of its lowest state.", "r²SCAN+rVV10": 0.36, "PBEsol": 0.38, "RPBE": 0.37}, {"member": "Al", "note": "This metal is nearly magnetic, and spin wasn't tried, so r²SCAN+rVV10's values may not be of its lowest state.", "r²SCAN+rVV10": 0.19, "PBEsol": 0.21, "RPBE": 0.1}, {"member": "Co", "PBEsol": 0.14, "RPBE": 0.1, "LDA": 0.14}, {"member": "Cu", "note": "This metal is nearly magnetic, and spin wasn't tried, so r²SCAN+rVV10's values may not be of its lowest state.", "r²SCAN+rVV10": 0.23, "PBEsol": 0.26, "RPBE": 0.2}, {"member": "In", "note": "This metal is nearly magnetic, and spin wasn't tried, so r²SCAN+rVV10's values may not be of its lowest state.", "r²SCAN+rVV10": 0.32, "PBEsol": 0.36, "RPBE": 0.29}, {"member": "Mn", "note": "The single points leave forces of up to 0.43 eV/Å in LDA, so relaxing further in that method would change the energy more than usual.", "PBEsol": 0.19, "RPBE": 0.14, "LDA": 0.18}, {"member": "Mo", "note": "The single points leave forces of up to 0.37 eV/Å in RPBE, so relaxing further in that method would change the energy more than usual.", "PBEsol": 0.45, "RPBE": 0.48, "LDA": 0.43}, {"member": "Ni", "PBEsol": 0.16, "RPBE": 0.11, "LDA": 0.18}, {"member": "Ru", "note": "In RPBE the guest's moment differs by up to 1.1 μB from that with which its site was relaxed, so the structure may not suit that state.", "PBEsol": 0.24, "RPBE": 0.24, "LDA": 0.24}, {"member": "Si", "note": "This metal is nearly magnetic, and spin wasn't tried, so r²SCAN+rVV10's values may not be of its lowest state.", "r²SCAN+rVV10": 0.42, "PBEsol": 0.42, "RPBE": 0.35}, {"member": "Sn", "note": "This metal is nearly magnetic, and spin wasn't tried, so r²SCAN+rVV10's values may not be of its lowest state.", "r²SCAN+rVV10": 0.39, "PBEsol": 0.42, "RPBE": 0.34}, {"member": "W", "note": "The single points leave forces of up to 0.46 eV/Å in RPBE, so relaxing further in that method would change the energy more than usual.", "PBEsol": 0.56, "RPBE": 0.6, "LDA": 0.54}], "agreement": {"margin": 0.05, "all methods": {"on_each_member's_sign": {"agree": 12, "disagree": 0}, "on_each_pair's_order": {"agree": 48, "disagree": 0, "too_close_to_tell": 18}}, "RPBE against PBEsol": {"on_each_member's_sign": {"agree": 12, "disagree": 0}, "on_each_pair's_order": {"agree": 48, "disagree": 0, "too_close_to_tell": 18}, "mean_difference": -0.0392, "mean_absolute_difference_as_percent_of_the_mean_size": 16.1, "mean_absolute_difference_in_changes_between_members_as_percent_of_their_mean_size": 33.5}, "r²SCAN+rVV10 against PBEsol": {"on_each_member's_sign": {"agree": 6, "disagree": 0}, "on_each_pair's_order": {"agree": 10, "disagree": 0, "too_close_to_tell": 5}, "mean_difference": -0.0233, "mean_absolute_difference_as_percent_of_the_mean_size": 6.8, "mean_absolute_difference_in_changes_between_members_as_percent_of_their_mean_size": 15.5}, "LDA against PBEsol": {"on_each_member's_sign": {"agree": 6, "disagree": 0}, "on_each_pair's_order": {"agree": 11, "disagree": 0, "too_close_to_tell": 4}, "mean_difference": -0.005, "mean_absolute_difference_as_percent_of_the_mean_size": 4.0, "mean_absolute_difference_in_changes_between_members_as_percent_of_their_mean_size": 8.9}}}, {"quantity": "the energy in the edge, relative to that in the terrace, in eV", "methods_and_checks": ["Single points in VASP on PBEsol's structures, each stretched to the method's own bulk lattice, at 0 K and with no reconstruction. The method missed our check of whether guests gather at steps: r²SCAN+rVV10 matched 27 of 29 observations on our usual k-mesh, but so does always guessing steps. The cell's size is the largest numerical error that we found. In PBEsol tests of guests on Cu, Mo and Ru, terraces about 1.5 times as wide moved the binding by 0.01 to 0.12 eV, which is 5 to 40% of those over 0.1 eV."], "members": [{"member": "Ag", "note": "This metal is nearly magnetic, and spin wasn't tried, so r²SCAN+rVV10's values may not be of its lowest state.", "r²SCAN+rVV10": -0.36, "PBEsol": -0.38, "RPBE": -0.36}, {"member": "Al", "note": "This metal is nearly magnetic, and spin wasn't tried, so r²SCAN+rVV10's values may not be of its lowest state.", "r²SCAN+rVV10": -0.19, "PBEsol": -0.21, "RPBE": -0.1}, {"member": "Co", "PBEsol": -0.14, "RPBE": -0.1, "LDA": -0.14}, {"member": "Cu", "note": "This metal is nearly magnetic, and spin wasn't tried, so r²SCAN+rVV10's values may not be of its lowest state.", "r²SCAN+rVV10": -0.23, "PBEsol": -0.26, "RPBE": -0.2}, {"member": "In", "note": "This metal is nearly magnetic, and spin wasn't tried, so r²SCAN+rVV10's values may not be of its lowest state.", "r²SCAN+rVV10": -0.32, "PBEsol": -0.36, "RPBE": -0.29}, {"member": "Mn", "note": "The single points leave forces of up to 0.43 eV/Å in LDA, so relaxing further in that method would change the energy more than usual.", "PBEsol": -0.19, "RPBE": -0.14, "LDA": -0.18}, {"member": "Mo", "note": "The single points leave forces of up to 0.37 eV/Å in RPBE, so relaxing further in that method would change the energy more than usual.", "PBEsol": 0.08, "RPBE": 0.12, "LDA": 0.06}, {"member": "Ni", "PBEsol": -0.16, "RPBE": -0.11, "LDA": -0.18}, {"member": "Ru", "note": "In RPBE the guest's moment differs by up to 1.1 μB from that with which its site was relaxed, so the structure may not suit that state.", "PBEsol": 0.12, "RPBE": 0.12, "LDA": 0.11}, {"member": "Si", "note": "This metal is nearly magnetic, and spin wasn't tried, so r²SCAN+rVV10's values may not be of its lowest state.", "r²SCAN+rVV10": -0.42, "PBEsol": -0.42, "RPBE": -0.35}, {"member": "Sn", "note": "This metal is nearly magnetic, and spin wasn't tried, so r²SCAN+rVV10's values may not be of its lowest state.", "r²SCAN+rVV10": -0.39, "PBEsol": -0.42, "RPBE": -0.34}, {"member": "W", "note": "The single points leave forces of up to 0.46 eV/Å in RPBE, so relaxing further in that method would change the energy more than usual.", "PBEsol": 0.22, "RPBE": 0.25, "LDA": 0.18}], "agreement": {"margin": 0.05, "all methods": {"on_each_member's_sign": {"agree": 12, "disagree": 0}, "on_each_pair's_order": {"agree": 53, "disagree": 0, "too_close_to_tell": 13}}, "RPBE against PBEsol": {"on_each_member's_sign": {"agree": 12, "disagree": 0}, "on_each_pair's_order": {"agree": 53, "disagree": 0, "too_close_to_tell": 13}, "mean_difference": 0.0517, "mean_absolute_difference_as_percent_of_the_mean_size": 20.9, "mean_absolute_difference_in_changes_between_members_as_percent_of_their_mean_size": 13.5}, "r²SCAN+rVV10 against PBEsol": {"on_each_member's_sign": {"agree": 6, "disagree": 0}, "on_each_pair's_order": {"agree": 10, "disagree": 0, "too_close_to_tell": 5}, "mean_difference": 0.0233, "mean_absolute_difference_as_percent_of_the_mean_size": 6.8, "mean_absolute_difference_in_changes_between_members_as_percent_of_their_mean_size": 15.5}, "LDA against PBEsol": {"on_each_member's_sign": {"agree": 6, "disagree": 0}, "on_each_pair's_order": {"agree": 11, "disagree": 0, "too_close_to_tell": 4}, "mean_difference": -0.0133, "mean_absolute_difference_as_percent_of_the_mean_size": 11.0, "mean_absolute_difference_in_changes_between_members_as_percent_of_their_mean_size": 10.3}}}, {"quantity": "the energy in the foot, relative to that in the terrace, in eV", "methods_and_checks": ["Single points in VASP on PBEsol's structures, each stretched to the method's own bulk lattice, at 0 K and with no reconstruction. The method missed our check of whether guests gather at steps: r²SCAN+rVV10 matched 27 of 29 observations on our usual k-mesh, but so does always guessing steps. The cell's size is the largest numerical error that we found. In PBEsol tests of guests on Cu, Mo and Ru, terraces about 1.5 times as wide moved the binding by 0.01 to 0.12 eV, which is 5 to 40% of those over 0.1 eV."], "members": [{"member": "Ag", "note": "This metal is nearly magnetic, and spin wasn't tried, so r²SCAN+rVV10's values may not be of its lowest state.", "r²SCAN+rVV10": 0.76, "PBEsol": 0.76, "RPBE": 0.74}, {"member": "Al", "note": "This metal is nearly magnetic, and spin wasn't tried, so r²SCAN+rVV10's values may not be of its lowest state.", "r²SCAN+rVV10": 0.18, "PBEsol": 0.23, "RPBE": 0.08}, {"member": "Co", "PBEsol": 0.06, "RPBE": 0.03, "LDA": 0.05}, {"member": "Cu", "note": "This metal is nearly magnetic, and spin wasn't tried, so r²SCAN+rVV10's values may not be of its lowest state.", "r²SCAN+rVV10": 0.29, "PBEsol": 0.34, "RPBE": 0.29}, {"member": "In", "note": "This metal is nearly magnetic, and spin wasn't tried, so r²SCAN+rVV10's values may not be of its lowest state.", "r²SCAN+rVV10": 0.94, "PBEsol": 0.99, "RPBE": 0.83}, {"member": "Mn", "note": "The single points leave forces of up to 0.43 eV/Å in LDA, so relaxing further in that method would change the energy more than usual.", "PBEsol": 0.05, "RPBE": 0.08, "LDA": -0.05}, {"member": "Mo", "note": "The single points leave forces of up to 0.37 eV/Å in RPBE, so relaxing further in that method would change the energy more than usual.", "PBEsol": -0.45, "RPBE": -0.48, "LDA": -0.43}, {"member": "Ni", "PBEsol": 0.16, "RPBE": 0.12, "LDA": 0.17}, {"member": "Ru", "note": "In RPBE the guest's moment differs by up to 1.1 μB from that with which its site was relaxed, so the structure may not suit that state.", "PBEsol": -0.24, "RPBE": -0.24, "LDA": -0.24}, {"member": "Si", "note": "This metal is nearly magnetic, and spin wasn't tried, so r²SCAN+rVV10's values may not be of its lowest state.", "r²SCAN+rVV10": 0.3, "PBEsol": 0.32, "RPBE": 0.23}, {"member": "Sn", "note": "This metal is nearly magnetic, and spin wasn't tried, so r²SCAN+rVV10's values may not be of its lowest state.", "r²SCAN+rVV10": 0.88, "PBEsol": 0.93, "RPBE": 0.76}, {"member": "W", "note": "The single points leave forces of up to 0.46 eV/Å in RPBE, so relaxing further in that method would change the energy more than usual.", "PBEsol": -0.56, "RPBE": -0.6, "LDA": -0.54}], "agreement": {"margin": 0.05, "all methods": {"on_each_member's_sign": {"agree": 10, "disagree": 0, "too_close_to_tell": 2}, "on_each_pair's_order": {"agree": 59, "disagree": 0, "too_close_to_tell": 7}}, "RPBE against PBEsol": {"on_each_member's_sign": {"agree": 10, "disagree": 0, "too_close_to_tell": 2}, "on_each_pair's_order": {"agree": 59, "disagree": 0, "too_close_to_tell": 7}, "mean_difference": -0.0625, "mean_absolute_difference_as_percent_of_the_mean_size": 15.9, "mean_absolute_difference_in_changes_between_members_as_percent_of_their_mean_size": 12.7}, "r²SCAN+rVV10 against PBEsol": {"on_each_member's_sign": {"agree": 6, "disagree": 0}, "on_each_pair's_order": {"agree": 14, "disagree": 0, "too_close_to_tell": 1}, "mean_difference": -0.0367, "mean_absolute_difference_as_percent_of_the_mean_size": 6.2, "mean_absolute_difference_in_changes_between_members_as_percent_of_their_mean_size": 5.6}, "LDA against PBEsol": {"on_each_member's_sign": {"agree": 4, "disagree": 0, "too_close_to_tell": 2}, "on_each_pair's_order": {"agree": 14, "disagree": 0, "too_close_to_tell": 1}, "mean_difference": -0.01, "mean_absolute_difference_as_percent_of_the_mean_size": 10.5, "mean_absolute_difference_in_changes_between_members_as_percent_of_their_mean_size": 12.9}}}, {"quantity": "the energy added against the step, relative to that in the terrace, in eV", "methods_and_checks": ["Single points in VASP on PBEsol's structures, each stretched to the method's own bulk lattice, at 0 K and with no reconstruction. The method missed our check of whether guests gather at steps: r²SCAN+rVV10 matched 27 of 29 observations on our usual k-mesh, but so does always guessing steps. The cell's size is the largest numerical error that we found. In PBEsol tests of guests on Cu, Mo and Ru, terraces about 1.5 times as wide moved the binding by 0.01 to 0.12 eV, which is 5 to 40% of those over 0.1 eV."], "members": [{"member": "Ag", "note": "This metal is nearly magnetic, and spin wasn't tried, so r²SCAN+rVV10's values may not be of its lowest state.", "r²SCAN+rVV10": -0.29, "PBEsol": -0.31, "RPBE": -0.37}, {"member": "Al", "note": "This metal is nearly magnetic, and spin wasn't tried, so r²SCAN+rVV10's values may not be of its lowest state.", "r²SCAN+rVV10": 0.32, "PBEsol": 0.27, "RPBE": 0.39}, {"member": "Co", "PBEsol": 0.33, "RPBE": 0.31, "LDA": 0.36}, {"member": "Cu", "note": "This metal is nearly magnetic, and spin wasn't tried, so r²SCAN+rVV10's values may not be of its lowest state.", "r²SCAN+rVV10": 0.0, "PBEsol": -0.05, "RPBE": -0.03}, {"member": "In", "note": "This metal is nearly magnetic, and spin wasn't tried, so r²SCAN+rVV10's values may not be of its lowest state.", "r²SCAN+rVV10": -0.02, "PBEsol": -0.08, "RPBE": -0.06}, {"member": "Mn", "note": "The single points leave forces of up to 0.43 eV/Å in LDA, so relaxing further in that method would change the energy more than usual.", "PBEsol": 0.16, "RPBE": 0.18, "LDA": 0.22}, {"member": "Mo", "note": "The single points leave forces of up to 0.37 eV/Å in RPBE, so relaxing further in that method would change the energy more than usual.", "PBEsol": 0.93, "RPBE": 0.9, "LDA": 0.91}, {"member": "Ni", "PBEsol": 0.23, "RPBE": 0.22, "LDA": 0.22}, {"member": "Ru", "note": "In RPBE the guest's moment differs by up to 1.1 μB from that with which its site was relaxed, so the structure may not suit that state.", "PBEsol": 0.96, "RPBE": 0.8, "LDA": 0.98}, {"member": "Si", "note": "This metal is nearly magnetic, and spin wasn't tried, so r²SCAN+rVV10's values may not be of its lowest state.", "r²SCAN+rVV10": -0.11, "PBEsol": -0.08, "RPBE": -0.05}, {"member": "Sn", "note": "This metal is nearly magnetic, and spin wasn't tried, so r²SCAN+rVV10's values may not be of its lowest state.", "r²SCAN+rVV10": -0.13, "PBEsol": -0.16, "RPBE": -0.12}, {"member": "W", "note": "The single points leave forces of up to 0.46 eV/Å in RPBE, so relaxing further in that method would change the energy more than usual.", "PBEsol": 1.22, "RPBE": 1.18, "LDA": 1.17}], "agreement": {"margin": 0.05, "all methods": {"on_each_member's_sign": {"agree": 9, "disagree": 0, "too_close_to_tell": 3}, "on_each_pair's_order": {"agree": 58, "disagree": 2, "too_close_to_tell": 6}}, "RPBE against PBEsol": {"on_each_member's_sign": {"agree": 10, "disagree": 0, "too_close_to_tell": 2}, "on_each_pair's_order": {"agree": 59, "disagree": 1, "too_close_to_tell": 6}, "mean_difference": -0.00583, "mean_absolute_difference_as_percent_of_the_mean_size": 11.9, "mean_absolute_difference_in_changes_between_members_as_percent_of_their_mean_size": 13.1}, "r²SCAN+rVV10 against PBEsol": {"on_each_member's_sign": {"agree": 4, "disagree": 0, "too_close_to_tell": 2}, "on_each_pair's_order": {"agree": 11, "disagree": 0, "too_close_to_tell": 4}, "mean_difference": 0.03, "mean_absolute_difference_as_percent_of_the_mean_size": 25.3, "mean_absolute_difference_in_changes_between_members_as_percent_of_their_mean_size": 17.3}, "LDA against PBEsol": {"on_each_member's_sign": {"agree": 6, "disagree": 0}, "on_each_pair's_order": {"agree": 13, "disagree": 0, "too_close_to_tell": 2}, "mean_difference": 0.005, "mean_absolute_difference_as_percent_of_the_mean_size": 5.0, "mean_absolute_difference_in_changes_between_members_as_percent_of_their_mean_size": 9.0}}}, {"quantity": "the energy added on the terrace, relative to that in the terrace, in eV", "methods_and_checks": ["Single points in VASP on PBEsol's structures, each stretched to the method's own bulk lattice, at 0 K and with no reconstruction. The method missed our check of whether guests gather at steps: r²SCAN+rVV10 matched 27 of 29 observations on our usual k-mesh, but so does always guessing steps. The cell's size is the largest numerical error that we found. In PBEsol tests of guests on Cu, Mo and Ru, terraces about 1.5 times as wide moved the binding by 0.01 to 0.12 eV, which is 5 to 40% of those over 0.1 eV."], "members": [{"member": "Ag", "note": "This metal is nearly magnetic, and spin wasn't tried, so r²SCAN+rVV10's values may not be of its lowest state.", "r²SCAN+rVV10": 0.28, "PBEsol": 0.27, "RPBE": 0.0}, {"member": "Al", "note": "This metal is nearly magnetic, and spin wasn't tried, so r²SCAN+rVV10's values may not be of its lowest state.", "r²SCAN+rVV10": 1.2, "PBEsol": 1.2, "RPBE": 1.19}, {"member": "Co", "PBEsol": 1.1, "RPBE": 0.91, "LDA": 1.18}, {"member": "Cu", "note": "This metal is nearly magnetic, and spin wasn't tried, so r²SCAN+rVV10's values may not be of its lowest state.", "r²SCAN+rVV10": 0.7, "PBEsol": 0.67, "RPBE": 0.51}, {"member": "In", "note": "This metal is nearly magnetic, and spin wasn't tried, so r²SCAN+rVV10's values may not be of its lowest state.", "r²SCAN+rVV10": 0.71, "PBEsol": 0.66, "RPBE": 0.47}, {"member": "Mn", "note": "The single points leave forces of up to 0.43 eV/Å in LDA, so relaxing further in that method would change the energy more than usual.", "PBEsol": 0.94, "RPBE": 0.81, "LDA": 1.06}, {"member": "Mo", "note": "The single points leave forces of up to 0.37 eV/Å in RPBE, so relaxing further in that method would change the energy more than usual.", "PBEsol": 1.93, "RPBE": 1.69, "LDA": 1.95}, {"member": "Ni", "PBEsol": 1.07, "RPBE": 0.86, "LDA": 1.12}, {"member": "Ru", "note": "In RPBE the guest's moment differs by up to 1.1 μB from that with which its site was relaxed, so the structure may not suit that state.", "PBEsol": 1.99, "RPBE": 1.61, "LDA": 2.06}, {"member": "Si", "note": "This metal is nearly magnetic, and spin wasn't tried, so r²SCAN+rVV10's values may not be of its lowest state.", "r²SCAN+rVV10": 0.71, "PBEsol": 0.8, "RPBE": 0.66}, {"member": "Sn", "note": "This metal is nearly magnetic, and spin wasn't tried, so r²SCAN+rVV10's values may not be of its lowest state.", "r²SCAN+rVV10": 0.64, "PBEsol": 0.64, "RPBE": 0.48}, {"member": "W", "note": "The single points leave forces of up to 0.46 eV/Å in RPBE, so relaxing further in that method would change the energy more than usual.", "PBEsol": 2.43, "RPBE": 2.19, "LDA": 2.42}], "agreement": {"margin": 0.05, "all methods": {"on_each_member's_sign": {"agree": 11, "disagree": 0, "too_close_to_tell": 1}, "on_each_pair's_order": {"agree": 58, "disagree": 1, "too_close_to_tell": 7}}, "RPBE against PBEsol": {"on_each_member's_sign": {"agree": 11, "disagree": 0, "too_close_to_tell": 1}, "on_each_pair's_order": {"agree": 60, "disagree": 1, "too_close_to_tell": 5}, "mean_difference": -0.193, "mean_absolute_difference_as_percent_of_the_mean_size": 16.9, "mean_absolute_difference_in_changes_between_members_as_percent_of_their_mean_size": 13.6}, "r²SCAN+rVV10 against PBEsol": {"on_each_member's_sign": {"agree": 6, "disagree": 0}, "on_each_pair's_order": {"agree": 10, "disagree": 0, "too_close_to_tell": 5}, "mean_difference": 0.0, "mean_absolute_difference_as_percent_of_the_mean_size": 4.2, "mean_absolute_difference_in_changes_between_members_as_percent_of_their_mean_size": 15.6}, "LDA against PBEsol": {"on_each_member's_sign": {"agree": 6, "disagree": 0}, "on_each_pair's_order": {"agree": 14, "disagree": 0, "too_close_to_tell": 1}, "mean_difference": 0.055, "mean_absolute_difference_as_percent_of_the_mean_size": 3.7, "mean_absolute_difference_in_changes_between_members_as_percent_of_their_mean_size": 7.7}}}]}